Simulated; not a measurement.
{"material": "Pnna BiTaO₄(010) on Pca2₁ ZrO₂(210)", "family": "junctions of semiconductors and insulators", "design": {"substrate": "ZrO2 Pca2_1", "film": "BiTaO4", "fit": 1}, "method": "One abrupt interface between two stoichiometric slabs in vacuum, at 0 K, with the film strained to the substrate. Indices are on the axes of each space group's standard setting. Each crystal was relaxed beforehand in r²SCAN+rVV10 in VASP. The learned potential PET-MAD ranked its faces and endings, and with D3 chose the arrangement, and but for magnetic metals and some other magnets set the film's thinning and inner displacements and each slab's far face, which DFT holds as they are. r²SCAN+rVV10 in our DFT code (PAW, 480 eV, dipole correction) relaxed up to 6 Å on each side of the interface, and the same atoms of each slab alone, for up to three pairs of endings. The values are those of the pair with the highest work of separation less the cost of its two cuts, which is the potential's less what the bare slabs gain in DFT. Band edges are those of the unstrained bulk crystals in HSE06, plus any spin–orbit shift from r²SCAN in VASP, lined up by the atoms' potentials in each slab's middle, and followed to the interface along any field there.", "check_against_measurements": {"summary": "The valence offsets were compared with published measurements on 103 pairs, whatever face was measured, and the conduction offsets on 40, many of them derived from measured gaps. They were 0.91 and 0.93 eV off (root mean square). Half of the valence offsets were within 0.38 eV, but 19 missed by over 1 eV, and the worst by 3.9 eV. Sorted afterwards, those with a face that is said to be made neutral by a partly filled plane, or with a warning of a field, did no better than predicting no change, and those with a gap of over 6 eV were about 1.2 eV off. The work and the dipole are unchecked. About a fifth of the library was added after this comparison: most of its magnets, ordered alloys and semimetals, every crystal of over 24 atoms, and those with Pr, Nd or a noble gas.", "properties": {"valence offset": {"bar": "missed, with a mean error in a change of 0.92 eV, against a bar of 0.35 and 1.76 for predicting no change", "least_change_taken_as_resolved": "0.95 eV"}, "conduction offset": {"bar": "missed, with a mean error in a change of 0.70 eV, against a bar of 0.35 and 1.42 for predicting no change", "least_change_taken_as_resolved": "0.95 eV"}}}, "warnings": ["Nothing tests how far the two crystals would react in time, or whether this interface could be grown. Other faces, endings or oxygen contents can give very different values."], "caution": "Some of these results are doubtful; see the notes after them.", "substrate": {"formula": "ZrO2", "space_group": "Pca2_1", "lattice_lengths_A": [5.272, 5.064, 5.085], "face": "(210)", "cells_in_the_ending": 1, "outer_planes_before_relaxing": "ZrO, ZrO at 0.3 Å, O₃ at 0.7 Å, O₂ at 1.1 Å", "on_the_relaxed_bare_face": "each element's outermost atom lies at a depth of 0.0 Å for O and 0.7 Å for Zr", "hse06_gap_eV": 5.5, "r2scan_rvv10_gap_without_spin_orbit_coupling_eV": 4.39, "spin_orbit_coupling_included": true, "bare_ionisation_energy_eV": 7.57, "bare_electron_affinity_eV": 2.07}, "film": {"formula": "BiTaO4", "space_group": "Pnna", "lattice_lengths_A": [5.634, 11.756, 4.963], "face": "(010)", "cells_in_the_ending": 1, "outer_planes_before_relaxing": "Bi, O₂ at 1.1 Å, O₂ at 2.3 Å, Ta₂ at 2.9 Å (the cut goes through a plane of Bi₂, and leaves it partly filled, with Bi)", "on_the_relaxed_bare_face": "each element's outermost atom lies at a depth of 0.0 Å for Bi, 0.4 Å for O and 2.2 Å for Ta", "note": "The lattice lengths are the unstrained crystal's, and the bare levels the strained film's.", "hse06_gap_eV": 4.21, "r2scan_rvv10_gap_without_spin_orbit_coupling_eV": 3.47, "spin_orbit_coupling_included": true, "bare_ionisation_energy_eV": 6.07, "bare_electron_affinity_eV": 1.86}, "fit": "2 cells of BiTaO₄(010) on 1 of ZrO₂(210), with [001] along [001], in 58.1 Å² and 192 atoms; the film is strained by +2.5% and +1.3% in the plane and −1.4% along its normal", "values": {"valence_offset_eV": 0.3, "conduction_offset_eV": -0.98, "work_of_separation_J_per_m2": 1.33, "shortest_distance_across_A": 2.04, "interface_dipole_eV": -1.19, "alignment": "straddling (type I), with the lower conduction edge in BiTaO₄ and the higher valence edge in BiTaO₄"}, "standard_errors": {}, "definitions": {"valence_offset_eV": "The film's valence edge less the substrate's.", "conduction_offset_eV": "The film's conduction edge less the substrate's.", "work_of_separation_J_per_m2": "The energy to part the interface into two relaxed slabs, with the film still strained.", "shortest_distance_across_A": "The shortest distance between an atom of the substrate and one of the film.", "interface_dipole_eV": "How far joining raises the film's levels against the substrate's, from where a common vacuum level puts them."}, "search": ["the learned potential PET-MAD, with D3's dispersion, relaxed 32 placings, and has a work of separation of 1.37 J/m² for this one", "ZrO₂ ends, before relaxing and in one cell of its face, in ZrO, ZrO at 0.3 Å, O₃ at 0.7 Å, O₂ at 1.1 Å", "BiTaO₄ ends, before relaxing and in one cell of its face, in Bi, O₂ at 1.1 Å, O₂ at 2.3 Å, Ta₂ at 2.9 Å (the cut goes through a plane of Bi₂, and leaves it partly filled, with Bi)"], "other_endings": [], "bonding": "shortest distance across 2.04 Å (O–Zr, the film's atom first); contacts within 1.17 times their covalent radii and 0.7 Å of both atoms' shortest: O–Zr 6.9 per nm² at 2.04–2.71 Å, Bi–O 6.9 per nm² at 2.25–2.43 Å", "structure": {"cell_A": [[5.085, 0.0, 0.0], [0.0, 11.418, 0.0], [0.0, 0.0, 56.0]], "symbols": "O Zr Zr O O O O O O Zr Zr O O Zr Zr O O O O O O Zr Zr O O Zr Zr O O O O O O Zr Zr O O Zr Zr O O O O O O Zr Zr O O Zr Zr O O O O O O Zr Zr O O Zr Zr O O O O O O Zr Zr O O Zr Zr O O O O O O Zr Zr O O Zr Zr O O O O O O Zr Zr O Bi O O O O Ta Ta O O O O Bi Bi O O O O Ta Ta O O O O Bi Bi O O O O Ta Ta O O O O Bi Bi O O O O Ta Ta O O O O Bi Bi O O O O Ta Ta O O O O Bi Bi O O O O Ta Ta O O O O Bi Bi O O O O Ta Ta O O O O Bi Bi O O O O Ta Ta O O O O Bi", "substrate_atoms": 96, "positions_from_the_learned_potential_A": [[0.91, 6.38, 7.4], [2.08, 5.04, 8.22], [0.16, 10.7, 8.06], [1.18, 0.81, 7.39], [1.36, 9.08, 8.19], [3.96, 8.96, 8.37], [0.93, 3.41, 8.37], [3.45, 3.36, 8.47], [3.49, 0.03, 8.78], [2.28, 1.73, 8.82], [0.13, 7.46, 8.93], [3.49, 6.18, 9.11], [0.96, 10.99, 9.88], [2.65, 9.58, 9.8], [4.88, 3.67, 10.07], [0.99, 5.55, 9.93], [1.15, 2.08, 10.51], [3.71, 1.99, 10.73], [1.34, 8.08, 10.62], [3.89, 8.02, 10.82], [3.23, 4.45, 11.13], [2.62, 6.39, 11.16], [5.04, 0.49, 11.47], [3.32, 10.7, 11.44], [0.66, 3.89, 12.16], [2.47, 2.77, 12.24], [0.02, 8.29, 12.5], [0.74, 10.19, 12.51], [1.27, 6.56, 12.82], [3.81, 6.48, 12.98], [1.27, 1.2, 13.0], [3.81, 1.11, 13.16], [3.25, 8.91, 13.44], [2.55, 10.82, 13.47], [0.01, 4.96, 13.76], [3.25, 3.83, 13.77], [0.71, 8.34, 14.54], [2.55, 7.21, 14.56], [0.01, 1.35, 14.85], [0.71, 3.26, 14.87], [1.27, 11.06, 15.15], [3.81, 10.97, 15.32], [1.27, 5.69, 15.33], [3.81, 5.61, 15.5], [3.25, 1.98, 15.78], [2.55, 3.9, 15.81], [0.01, 9.46, 16.09], [3.25, 8.33, 16.11], [0.71, 1.41, 16.88], [2.55, 0.28, 16.9], [0.01, 5.84, 17.18], [0.71, 7.75, 17.21], [1.27, 4.13, 17.49], [3.81, 4.04, 17.66], [1.27, 10.18, 17.67], [3.81, 10.1, 17.84], [3.25, 6.47, 18.12], [2.55, 8.39, 18.15], [0.01, 2.53, 18.43], [3.25, 1.4, 18.45], [0.71, 5.9, 19.22], [2.55, 4.77, 19.23], [0.01, 10.33, 19.52], [0.71, 0.83, 19.55], [1.27, 8.62, 19.83], [3.81, 8.54, 19.99], [1.27, 3.26, 20.01], [3.82, 3.18, 20.17], [3.24, 10.95, 20.42], [2.55, 1.44, 20.46], [5.08, 6.99, 20.78], [3.25, 5.88, 20.81], [0.74, 10.42, 21.56], [2.52, 9.24, 21.55], [0.01, 3.42, 21.83], [0.73, 5.3, 21.93], [1.29, 1.78, 22.14], [3.85, 1.58, 22.26], [1.25, 7.73, 22.34], [3.79, 7.59, 22.57], [3.29, 4.04, 22.78], [2.53, 5.92, 22.92], [5.07, 0.1, 23.14], [3.32, 10.31, 23.04], [0.77, 3.51, 24.01], [2.61, 2.29, 23.8], [5.0, 7.85, 24.21], [0.72, 9.73, 24.26], [1.31, 6.35, 24.61], [3.9, 5.98, 24.78], [1.31, 0.82, 24.51], [3.74, 0.72, 24.8], [3.33, 8.65, 25.17], [2.48, 10.49, 24.99], [5.08, 4.39, 25.56], [3.3, 3.37, 25.45], [4.72, 9.83, 48.61], [1.38, 9.0, 47.94], [0.37, 0.27, 48.08], [3.61, 1.95, 46.82], [3.7, 10.32, 46.82], [4.86, 0.69, 46.29], [2.22, 9.14, 46.2], [1.07, 1.91, 45.58], [1.11, 10.53, 45.58], [3.1, 8.85, 44.42], [4.02, 0.27, 44.53], [4.71, 9.76, 43.35], [2.48, 1.2, 43.35], [4.05, 2.13, 42.23], [3.13, 10.69, 42.23], [1.02, 9.13, 41.08], [1.09, 0.57, 41.09], [2.32, 10.34, 40.45], [4.87, 1.77, 40.45], [3.63, 9.13, 39.82], [3.57, 0.56, 39.83], [0.58, 2.13, 38.68], [1.51, 10.7, 38.68], [5.02, 9.78, 37.56], [2.17, 1.22, 37.55], [1.51, 8.84, 36.43], [0.59, 0.29, 36.43], [3.55, 1.84, 35.29], [3.64, 10.4, 35.29], [4.86, 0.64, 34.66], [2.32, 9.21, 34.66], [1.07, 1.86, 34.03], [1.03, 10.42, 34.03], [3.13, 8.84, 32.89], [4.06, 0.27, 32.89], [4.71, 9.76, 31.77], [2.48, 1.2, 31.76], [4.14, 2.07, 30.71], [3.08, 10.64, 30.63], [0.82, 9.35, 29.33], [1.34, 0.85, 29.24], [2.33, 10.37, 28.8], [4.94, 1.97, 28.9], [3.36, 8.9, 28.31], [3.81, 0.52, 28.37], [0.32, 2.55, 27.08], [1.93, 10.78, 26.95], [2.48, 1.76, 26.9], [4.72, 4.13, 48.61], [1.38, 3.29, 47.94], [0.37, 5.98, 48.08], [3.61, 7.66, 46.82], [3.7, 4.61, 46.82], [4.86, 6.4, 46.29], [2.22, 3.43, 46.2], [1.07, 7.62, 45.58], [1.11, 4.82, 45.58], [3.1, 3.15, 44.42], [4.02, 5.98, 44.53], [4.71, 4.05, 43.35], [2.48, 6.91, 43.35], [4.05, 7.84, 42.23], [3.13, 4.98, 42.23], [1.02, 3.42, 41.08], [1.09, 6.28, 41.09], [2.32, 4.63, 40.45], [4.87, 7.48, 40.45], [3.63, 3.42, 39.82], [3.57, 6.27, 39.83], [0.58, 7.84, 38.68], [1.51, 4.99, 38.68], [5.02, 4.07, 37.56], [2.17, 6.93, 37.55], [1.51, 3.14, 36.43], [0.59, 5.99, 36.43], [3.55, 7.55, 35.29], [3.64, 4.69, 35.29], [4.86, 6.35, 34.66], [2.32, 3.5, 34.66], [1.07, 7.57, 34.03], [1.03, 4.71, 34.03], [3.13, 3.13, 32.89], [4.06, 5.98, 32.89], [4.71, 4.05, 31.77], [2.48, 6.91, 31.76], [4.11, 7.8, 30.65], [3.04, 4.93, 30.69], [0.77, 3.68, 29.57], [1.25, 6.52, 29.39], [2.2, 4.79, 28.89], [4.89, 7.62, 28.75], [3.25, 3.25, 28.42], [3.73, 6.09, 28.34], [0.36, 7.77, 26.91], [1.39, 4.98, 27.08], [2.46, 7.02, 26.45]], "relaxed_positions_A": [[0.91, 6.38, 7.4], [2.08, 5.04, 8.22], [0.16, 10.7, 8.06], [1.18, 0.81, 7.39], [1.36, 9.08, 8.19], [3.96, 8.96, 8.37], [0.93, 3.41, 8.37], [3.45, 3.36, 8.47], [3.49, 0.03, 8.78], [2.28, 1.73, 8.82], [0.13, 7.46, 8.93], [3.49, 6.18, 9.11], [0.96, 10.99, 9.88], [2.65, 9.58, 9.8], [4.88, 3.67, 10.07], [0.99, 5.55, 9.93], [1.15, 2.08, 10.51], [3.71, 1.99, 10.73], [1.34, 8.08, 10.62], [3.89, 8.02, 10.82], [3.23, 4.45, 11.13], [2.62, 6.39, 11.16], [5.04, 0.49, 11.47], [3.32, 10.7, 11.44], [0.66, 3.89, 12.16], [2.47, 2.77, 12.24], [0.02, 8.29, 12.5], [0.74, 10.19, 12.51], [1.27, 6.56, 12.82], [3.81, 6.48, 12.98], [1.27, 1.2, 13.0], [3.81, 1.11, 13.16], [3.25, 8.91, 13.44], [2.55, 10.82, 13.47], [0.01, 4.96, 13.76], [3.25, 3.83, 13.77], [0.71, 8.34, 14.54], [2.55, 7.21, 14.56], [0.01, 1.35, 14.85], [0.71, 3.26, 14.87], [1.27, 11.06, 15.15], [3.81, 10.97, 15.32], [1.27, 5.69, 15.33], [3.81, 5.61, 15.5], [3.25, 1.98, 15.78], [2.55, 3.9, 15.81], [0.01, 9.46, 16.09], [3.25, 8.33, 16.11], [0.71, 1.41, 16.88], [2.55, 0.28, 16.9], [0.01, 5.84, 17.18], [0.71, 7.75, 17.21], [1.27, 4.13, 17.49], [3.81, 4.04, 17.66], [1.27, 10.18, 17.67], [3.81, 10.1, 17.84], [3.25, 6.47, 18.12], [2.55, 8.39, 18.15], [0.01, 2.53, 18.43], [3.25, 1.4, 18.45], [0.71, 5.9, 19.22], [2.55, 4.77, 19.23], [0.01, 10.33, 19.52], [0.71, 0.83, 19.55], [1.27, 8.62, 19.83], [3.81, 8.54, 19.99], [1.27, 3.26, 20.01], [3.82, 3.17, 20.17], [3.24, 10.96, 20.42], [2.55, 1.44, 20.46], [5.08, 7.0, 20.78], [3.25, 5.87, 20.81], [0.74, 10.42, 21.56], [2.52, 9.24, 21.55], [0.01, 3.42, 21.83], [0.73, 5.3, 21.93], [1.28, 1.78, 22.14], [3.85, 1.58, 22.26], [1.25, 7.73, 22.34], [3.8, 7.58, 22.58], [3.28, 4.03, 22.78], [2.53, 5.92, 22.92], [5.07, 0.1, 23.14], [3.32, 10.3, 23.05], [0.77, 3.51, 24.02], [2.61, 2.28, 23.81], [4.99, 7.85, 24.23], [0.71, 9.72, 24.26], [1.31, 6.35, 24.62], [3.9, 5.96, 24.79], [1.31, 0.81, 24.51], [3.76, 0.71, 24.8], [3.32, 8.64, 25.16], [2.48, 10.49, 25.0], [5.08, 4.38, 25.59], [3.28, 3.37, 25.46], [4.73, 9.82, 48.62], [1.39, 8.99, 47.95], [0.38, 0.26, 48.09], [3.61, 1.94, 46.83], [3.7, 10.31, 46.84], [4.86, 0.68, 46.3], [2.22, 9.13, 46.21], [1.07, 1.9, 45.59], [1.12, 10.52, 45.59], [3.1, 8.84, 44.43], [4.03, 0.26, 44.54], [4.71, 9.75, 43.37], [2.48, 1.19, 43.36], [4.06, 2.12, 42.24], [3.13, 10.68, 42.24], [1.02, 9.12, 41.1], [1.09, 0.56, 41.1], [2.33, 10.33, 40.46], [4.87, 1.76, 40.47], [3.63, 9.12, 39.83], [3.57, 0.55, 39.84], [0.59, 2.12, 38.69], [1.52, 10.69, 38.69], [5.02, 9.76, 37.57], [2.17, 1.2, 37.57], [1.52, 8.83, 36.44], [0.59, 0.27, 36.44], [3.55, 1.82, 35.3], [3.64, 10.39, 35.3], [4.87, 0.63, 34.67], [2.33, 9.19, 34.67], [1.08, 1.85, 34.04], [1.03, 10.41, 34.04], [3.13, 8.83, 32.9], [4.06, 0.26, 32.9], [4.71, 9.75, 31.78], [2.48, 1.19, 31.77], [4.15, 2.06, 30.73], [3.08, 10.64, 30.64], [0.83, 9.35, 29.32], [1.34, 0.86, 29.23], [2.35, 10.38, 28.8], [4.93, 1.98, 28.91], [3.38, 8.91, 28.33], [3.81, 0.52, 28.39], [0.31, 2.56, 27.08], [1.93, 10.75, 26.95], [2.46, 1.8, 26.91], [4.73, 4.11, 48.62], [1.39, 3.28, 47.95], [0.38, 5.97, 48.09], [3.61, 7.65, 46.83], [3.7, 4.6, 46.84], [4.86, 6.39, 46.3], [2.22, 3.42, 46.21], [1.07, 7.6, 45.59], [1.12, 4.81, 45.59], [3.1, 3.13, 44.43], [4.03, 5.97, 44.54], [4.71, 4.04, 43.37], [2.48, 6.9, 43.36], [4.06, 7.83, 42.24], [3.13, 4.97, 42.24], [1.02, 3.41, 41.1], [1.09, 6.27, 41.1], [2.33, 4.62, 40.46], [4.87, 7.47, 40.47], [3.63, 3.41, 39.83], [3.57, 6.26, 39.84], [0.59, 7.83, 38.69], [1.52, 4.98, 38.69], [5.02, 4.05, 37.57], [2.17, 6.91, 37.57], [1.52, 3.12, 36.44], [0.59, 5.98, 36.44], [3.55, 7.53, 35.3], [3.64, 4.68, 35.3], [4.87, 6.34, 34.67], [2.33, 3.48, 34.67], [1.08, 7.56, 34.04], [1.03, 4.7, 34.04], [3.13, 3.12, 32.9], [4.06, 5.97, 32.9], [4.71, 4.04, 31.78], [2.48, 6.9, 31.77], [4.13, 7.78, 30.66], [3.03, 4.91, 30.71], [0.77, 3.69, 29.57], [1.26, 6.52, 29.4], [2.21, 4.8, 28.91], [4.89, 7.63, 28.75], [3.24, 3.24, 28.43], [3.74, 6.08, 28.35], [0.35, 7.75, 26.9], [1.41, 4.96, 27.09], [2.46, 7.0, 26.44]], "largest_force_eV_per_A": 0.013}, "notes_on_the_results": {"warnings": ["BiTaO₄'s bare levels, and so the dipole, are those of its partly filled plane, and may be far from a real surface's. So may the line-up, where the crystals hardly bond."]}, "run_times": ["structure search with the learned potential PET-MAD and D3 (192 atoms): 504 s on 16 vCPUs (AMD EPYC).", "r²SCAN+rVV10 potentials and edges of a bulk crystal in our DFT code, 2 runs (12 to 24 atoms): 6 to 8 s each on 16 vCPUs (AMD EPYC, Intel Xeon).", "HSE06 band edges of a bulk crystal in our DFT code (12 atoms): 8 s on 16 vCPUs (AMD EPYC).", "HSE06 band edges of a bulk crystal in our DFT code (24 atoms): 16 s on 60 vCPUs (AMD EPYC).", "r²SCAN+rVV10 relaxation of a slab in our DFT code, 3 runs (96 to 192 atoms): 124 to 1,169 s each on 16 vCPUs (AMD EPYC, Intel Xeon).", "r²SCAN+rVV10 single point of a slab in our DFT code, 3 runs (96 to 192 atoms): 38 to 147 s each on 16 vCPUs (AMD EPYC, Intel Xeon)."]}